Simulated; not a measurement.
{"formula": "Eu2As6O11", "space_group": "P1", "property": "Bader charges", "method": {"name": "r²SCAN, with Bader's analysis of the density", "program": "our DFT code", "known_error": "In our tests on over 100 crystals, our DFT code's and VASP's mean charges of an element differed by 0.01 e in the median, and by about 0.3 e at most, in perchlorates, where our DFT code's match a calculation with all the electrons."}, "notes": ["Sites are numbered by element in the order of the structure's list, and are given only where an element's atoms differ by 0.05 e or more.", "A Bader charge is not an oxidation state: in a salt it's usually smaller, and in an alloy it also counts how the atoms share the space.", "Our own script averages the atoms' charges, and gives any maximum of the density on a bond between two like atoms of a non-metal or metalloid to those atoms.", "The remaining notes are on the crystal's structure and ground state.", "r²SCAN can make the volume of a compound of divalent Eu 5% too small.", "r²SCAN puts europium's filled 4f states too high, so the real gap may be much wider than r²SCAN's.", "r²SCAN can choose the wrong magnetic order, or give one to a crystal that really has none."], "caution": "The crystal's structure or ground state is in some doubt; see the notes after the results.", "structure": {"cell": {"a": 5.195, "b": 6.857, "c": 8.93, "alpha": 69.66, "beta": 84.55, "gamma": 82.05}, "sites": [["Eu", "1a", 0, 0, 0], ["Eu", "1a", 0.4493, 0.624, 0.8461], ["As", "1a", 0.0391, 0.9189, 0.5451], ["As", "1a", 0.4713, 0.7034, 0.344], ["As", "1a", 0.4942, 0.1886, 0.2569], ["As", "1a", 0.5049, 0.1581, 0.7157], ["As", "1a", 0.9702, 0.4444, 0.1723], ["As", "1a", 0.9771, 0.4329, 0.6241], ["O", "1a", 0.0175, 0.6402, -0.0026], ["O", "1a", 0.1166, 0.9717, 0.7078], ["O", "1a", 0.1951, 0.7577, 0.2468], ["O", "1a", 0.2285, 0.2478, 0.1268], ["O", "1a", 0.2286, 0.3341, 0.7682], ["O", "1a", 0.3553, 0.77, 0.5252], ["O", "1a", 0.5146, 0.9607, 0.8956], ["O", "1a", 0.6283, 0.9469, 0.2356], ["O", "1a", 0.7098, 0.3382, 0.0995], ["O", "1a", 0.7299, 0.3157, 0.7703], ["O", "1a", 0.8851, 0.6768, 0.6583]], "relaxed_in": "r²SCAN", "starting_structure": "a guess, made by putting other elements into another crystal's structure, and relaxing or resizing it with learned potentials"}, "values": {"mean_charges_e": {"Eu": 1.75, "As": 1.71, "O": -1.25}, "charges_of_unlike_sites_e": {"As1": 1.71, "As2": 1.71, "As3": 1.71, "As4": 1.7, "As5": 1.69, "As6": 1.74}, "mean_basin_volumes_Å3": {"Eu": 18.2, "As": 17.2, "O": 14.1}}, "ground_state": {"method": "r²SCAN", "program": "our DFT code", "energy_above_hull_meV_per_atom": 46, "magnetic_order": "ferromagnetic", "kind_of_order_is_decided_in_this_method": false}, "notes_on_the_results": {"notes": ["The remaining notes are on the crystal's structure and ground state.", "The magnetic order is undecided, since the lowest states are too close to rank with confidence."]}, "run_times": {"this_property": ["Our DFT code, r²SCAN single point with Bader charges (19 atoms, 360 k-points, spin-polarised): 6.4 min on 16 vCPUs (Intel Xeon)."]}}